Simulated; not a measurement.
{"reaction": "Ni(tmeda)Cl2 + SiH2I2 → Ni(tmeda)ClI + SiH2ClI", "what": "Exchange of ligands in the gas: Cl on Ni changes places with I on the Si of SiH2I2.", "abbreviations": {"tmeda": "tetramethylethylenediamine, C6H16N2"}, "about": "One reaction of two uncharged molecules in the gas. The first is a precursor for atomic layer or chemical vapour deposition, a fragment of one or the product of its earlier exchanges, and the other a co-reactant, etchant, by-product or radical that it may meet. Such reactions run where doses overlap, and are only analogues of those on a surface. The reaction was listed by rule, so the same pair may react faster in another way, and its molecules may never have been made. Each is taken as a monomer, though some, such as BH3 and many of Al's, dimerise. Formulas show which atoms are joined, and no multiple bonds.", "method": {"program": "PySCF 2.15.1, in Gaussian basis sets with density fitting. Elements beyond Kr have scalar-relativistic core potentials, and lighter ones no relativity.", "search": "The learned potential OrbMol-v2 searched each molecule's shapes, conformers and spins. It sought the path from random guesses with the bonds half made, and by drawing the free molecules together, and followed each saddle down on both sides. Isomers of one complex are taken to interconvert freely.", "structures": "The lowest few forms of each molecule and the lowest path's saddles were relaxed in ωB97X-D3(BJ), in def2-TZVP with def2-SVP on C and H. So were that path's intermediates, and the reactants' complex and the deepest one where the potential binds them by over 34 kJ/mol, in one whole spin. That functional also gave the harmonic vibrations (by finite differences), the dipoles, the Mayer bond orders and the Hirshfeld charges, whose free atoms are spherical, spin-restricted Hartree–Fock ones. A structure that is marked as repeated is ωB97X-V's instead, as are its vibrations.", "energies": "Single points on those structures in def2-TZVPD, with no counterpoise correction. ωB97M-V is the main method, and each molecule has the spin that is lowest in it. Open shells are unrestricted, and so is a singlet saddle, pair's complex or molecule with a partly filled d shell, where ωB97X-D3(BJ) finds that lower. Those states were tested for stability only in that functional, from which the others start. The d⁰ molecules of Cr, Ru and Os were tested too, unless a doubt says otherwise, but are taken as open shells only where all four functionals prefer that by 8 kJ/mol or more, since exact exchange favours it. Other singlet molecules are restricted and untested. r²SCAN has no exact exchange, and usually puts barriers too low. Spin–orbit coupling is left out, but for the levels of free O, OH and halogen atoms, which are from separate first-order PBE0 runs in our DFT code.", "thermal_terms": "Ideal gases at 1 bar, of rigid rotors with unscaled harmonic vibrations, each in one conformer. The entropy of modes under about 100 cm⁻¹ is damped by Grimme's formula. All the methods share these terms.", "rates": "Transition-state theory from the free reactants over each saddle, with Eckart's tunnelling. That is in series with their meeting, as hard spheres 5 Å across, and with the products' parting, by detailed balance with such a meeting (or for a single product, with its falling apart at kT/h). They're forward rates, in the limit of high pressure, with any complex in a steady state. An error of 10 kJ/mol changes one eightfold at 300 °C. The shared entropies' error can be tenfold too, and isn't in the spread."}, "known_errors": ["Against measurements on small molecules, ωB97M-V missed three of our five marks. Its reaction enthalpies are off by 7 kJ/mol on average (8%) in 27 cases with no transition metal, which passed, and by 20 (24%) in 14 with one, which missed. Its 16 rates of abstraction are off threefold on average, which passed. Its 12 other rates are off twentyfold, and their changes between like cases by 106%, which missed. The worst are its only two of transition metals: Ti(NMe2)4 with NH3 is ten million times too slow, for no known reason, and Fe(CO)4 with H2, which changes spin, 20,000 times too fast. Its 20 activation energies are off by 7 kJ/mol (42%), which missed. In that order CCSD(T), which lacks that Ti case, is off by 6%, 16%, elevenfold, eightfold and 21%. Four more cases have no calculated rate. Nearly all the rates are of silanes and germanes, and none is of Mo, W, Ru, Rh or Ir, nor of an exchange between centres, a silylation, an addition to an oxo or a transfer of O.", "In 47 random cases with a rate, most of them small, a separate search from other random starts gave one over ten times higher in 1 (2%), by 300,000 times, and over ten times lower in 2.", "DFT refines only the potential's lowest saddle for a stage, unless that fails. "], "molecules": {"Ni(tmeda)Cl2": {"spin": "triplet", "reacting_bonds": ["Ni–Cl 2.21 Å, order 0.83"], "charges_e": ["Ni +0.28"], "dipole_D": 8.09, "symmetry_number": 2}, "SiH2I2": {"spin": "singlet", "reacting_bonds": ["Si–I 2.41 Å, order 1.18"], "charges_e": ["Si +0.24"], "dipole_D": 0.84, "symmetry_number": 2}, "Ni(tmeda)ClI": {"spin": "triplet", "reacting_bonds": ["Ni–I 2.52 Å, order 0.90"], "charges_e": ["Ni +0.24"], "dipole_D": 8.64, "symmetry_number": 1}, "SiH2ClI": {"spin": "singlet", "reacting_bonds": ["Si–Cl 2.04 Å, order 1.18"], "charges_e": ["Si +0.30"], "dipole_D": 1.06, "symmetry_number": 1}}, "reaction_enthalpy_at_298_K_kJ_mol": {"ωB97M-V": -31.0, "PW6B95-D3(BJ)": -29.8, "PBE0-D3(BJ)": -28.8, "r²SCAN-D4": -29.2, "range": "2.2 kJ/mol, 7% of their mean size", "signs": "agree"}, "of_which_zero_point_kJ_mol": 1.3, "reaction_entropy_at_298_K_J_mol_K": 6.3, "ωB97M-V_reaction_free_energy_at_1_bar_kJ_mol": {"100 °C": -33.3, "200 °C": -33.7, "300 °C": -34.1, "400 °C": -34.5}, "paths": [{"whole_spin": "triplet", "tries": 208, "path": "The lowest found. A lower one may exist.", "stages": [{"saddle_between": "the reactants' complex and the products' complex, by descents on the potential, whose saddle is like this one", "imaginary_mode_cm-1": "96i", "enthalpy_over_the_free_reactants_at_298_K_kJ_mol": {"ωB97M-V": 32.1, "PW6B95-D3(BJ)": 21.0, "PBE0-D3(BJ)": 26.4, "r²SCAN-D4": 29.0, "range": "11.1 kJ/mol, 41% of their mean size", "signs": "agree"}, "of_which_zero_point_kJ_mol": 4.6, "entropy_at_298_K_J_mol_K": -203.6, "parting": ["Ni–Cl 2.47 Å, order 0.40", "Si–I 2.68 Å, order 0.70"], "forming": ["Ni–I 2.64 Å, order 0.59", "Si–Cl 2.24 Å, order 0.80"], "charge_on_the_first_reactants_atoms_e": 0.18, "spin_on_them": 1.93, "structure_Å": "Ni 0.00 0.00 0.00; C -0.89 -0.14 -2.95; H 0.18 -0.02 -3.15; H -1.35 -0.73 -3.77; H -1.35 0.86 -2.93; N -1.12 -0.80 -1.65; C -2.58 -0.82 -1.40; H -3.11 -1.32 -2.23; H -2.78 -1.33 -0.45; H -2.94 0.22 -1.32; C -0.59 -2.18 -1.66; H -0.96 -2.67 -0.75; H -0.97 -2.74 -2.53; C 0.93 -2.16 -1.67; H 1.30 -1.66 -2.57; H 1.33 -3.19 -1.69; N 1.46 -1.42 -0.49; C 1.62 -2.34 0.65; H 2.40 -3.09 0.43; H 0.67 -2.84 0.87; H 1.90 -1.77 1.54; C 2.77 -0.82 -0.81; H 2.66 -0.09 -1.61; H 3.15 -0.31 0.08; H 3.49 -1.60 -1.12; Cl -1.26 -1.02 1.55; Cl 1.34 1.05 1.79; I 0.65 2.30 -1.13; Si 2.38 2.80 0.86; H 2.70 3.21 2.24; H 3.53 2.13 0.21; I 2.45 5.16 0.04"}], "lowest_complexes_found": [{"what": "the products' complex", "enthalpy_over_the_free_reactants_at_298_K_kJ_mol": {"ωB97M-V": -55.1, "PW6B95-D3(BJ)": -58.4, "PBE0-D3(BJ)": -52.6, "r²SCAN-D4": -47.2, "range": "11.2 kJ/mol, 21% of their mean size", "signs": "agree"}, "entropy_at_298_K_J_mol_K": -171.8, "parting": ["Ni–Cl 3.45 Å, order 0.04", "Si–I 3.67 Å, order 0.07"], "forming": ["Ni–I 2.53 Å, order 0.86", "Si–Cl 2.06 Å, order 1.08"], "charge_on_the_first_reactants_atoms_e": 0.24, "spin_on_them": 1.93}]}], "rates": {"°C": [100, 200, 300, 400], "log10_rate_constant_cm3_per_molecule_and_s": {"ωB97M-V": [-21.6, -20.6, -19.9, -19.4], "PW6B95-D3(BJ)": [-20.1, -19.4, -18.9, -18.5], "PBE0-D3(BJ)": [-20.8, -20.0, -19.4, -18.9], "r²SCAN-D4": [-21.2, -20.2, -19.6, -19.1], "range": [1.5, 1.2, 1.0, 0.9]}, "ωB97M-V_log10_chance_per_collision": [-11.9, -10.9, -10.3, -9.8], "ωB97M-V_limited_at_300_°C_by": "a saddle", "ωB97M-V_tunnelling_factor_at_the_highest_saddle": [1.0, 1.0, 1.0, 1.0]}, "run_times": ["search over shapes, conformers and spins, with the learned potential OrbMol-v2, 2 runs (27 atoms): 150 to 155 s each on 16 vCPUs (AMD EPYC).", "ωB97X-D3(BJ) relaxations and vibrations, and single points in four functionals, in PySCF, 2 runs (27 atoms): 5,583 to 6,794 s each on 16 vCPUs (AMD EPYC, Intel Xeon).", "search over shapes, conformers and spins, with the learned potential OrbMol-v2, 2 runs (5 atoms): 13 s each on 4 vCPUs (AMD EPYC).", "ωB97X-D3(BJ) relaxations and vibrations, and single points in four functionals, in PySCF, 2 runs (5 atoms): 95 to 118 s each on 4 vCPUs (AMD EPYC).", "search for a reaction's path, with the learned potential OrbMol-v2, 2 runs (32 atoms): 2,188 to 2,965 s each on 16 vCPUs (AMD EPYC, Intel Xeon).", "ωB97X-D3(BJ) saddle search and vibrations, and single points in four functionals, in PySCF (32 atoms): 19,310 s on 32 vCPUs (AMD EPYC).", "ωB97X-D3(BJ) relaxation of a complex, its vibrations, and single points in four functionals, in PySCF, 2 runs (32 atoms): 16,006 to 19,034 s each on 32 vCPUs (AMD EPYC).", "ωB97X-V relaxation of a complex, its vibrations, and single points in four functionals, in PySCF (32 atoms): 28,611 s on 32 vCPUs (AMD EPYC)."]}